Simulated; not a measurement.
{"property": "local vibrational modes of a defect", "host": "β-Ga₂O₃", "formula": "Ga2O3", "defect": "C on a site of O paired with Mg on a site of Ga", "symbol": "C_O–Mg_Ga", "charge": "+2", "space_group_of_the_host": "C2/m", "series": ["Local modes of C on a site of O paired with another defect, in β-Ga₂O₃", "Local modes of C_O–Mg_Ga in β-Ga₂O₃, by charge", "Local modes of C_O–Mg_Ga(+2) across hosts"], "method": "Every value is calculated by DFT, and not measured, in the plane-wave PAW program VASP 6.6.1, and is in the meta-GGA r²SCAN unless it's under another method's name. The cell has 80 sites, on the lattice of r²SCAN in our DFT code, with one mean-value k-point, a cutoff of 500 eV and the PAW files C_GW_new, Ga_d_GW, Mg and O_GW_new. Its charge has a uniform background, and its forces no correction for that. Each run began with a rough one in PBEsol, from neutral atoms, whose mismatch in charge can set off a BRMIX warning there. The form and spin that it starts from were the lowest at this charge in HSE06, in a search of many sites, shapes and spins in our DFT code, on an earlier build, in which this charge is stable for some Fermi levels. That leaves out states whose carrier spreads into the host's bands. Such a search misses a lower form in about 4% of cases. r²SCAN relaxed that start, and moved the light atom (C#1) by ±0.02 Å along three axes. The other force constants began as the perfect supercell's in r²SCAN, with guessed springs for new bonds. Those that a local mode needs were then calculated, by further moves along it, until at least 95% of it lay along calculated moves. That analysis is by our own code. To compare methods, the screened hybrid HSE06 and the GGAs PBEsol and RPBE were each set to relax the defect in that cell, and to move it there along the highest of those modes, up to three (only the highest of a degenerate set), allowing for a small change in their shape. All keep that one lattice. Each method's own would change its values. There is no dispersion term, spin–orbit coupling, temperature or zero-point expansion of the lattice.", "lab_check": "For modes of heavier atoms, r²SCAN passed a check against 45 measured lines in semiconductors, with none in an oxide. It found no mode for one. Its harmonic values of the rest were 2.0% off on average and 9% at worst, and its changes between defects in one host were 8% off, with the right sign in 269 of the 270 that were over 3%. HSE06 was about 2% off, and PBEsol and RPBE 3 to 4% too low. Over both H and heavier atoms, 45 isotope shifts were 4.6% off. Most of the measured lines were read in abstracts, reviews and tables, and no mode in a gap of the host's bands was among them.", "known_error": "In 95 defects in oxides, nitrides and other crystals with wide gaps, a cell of about twice this size changed local modes by 0.5% on average and 2.6% at most, but for one that relaxed otherwise. A 2×2×2 k-mesh changed those of about 120 defects by 0.2% on average and 3% at most. Harder PAW files at 950 eV changed 115 defects' modes by 0.5% on average and 7% at most. Moving every atom changed three defects' by at most 0.2%. A mode near a band's edge can count as local in one cell and not in another, and one can be missed if it's weakly localised, above all in a gap, or if it lies mostly on a displaced neighbour. Under 1,000 cm⁻¹ HSE06's values, which come from its forces, are now and then rough. ", "definitions": "A local mode here lies outside the perfect crystal's phonon bands (over 1% above their top, or in a gap and 2.5% clear of them), and has at least 30% of its kinetic energy on the light atoms and their neighbours. The defect's other atoms may have modes of their own, which are given apart, and only where they were calculated and lie over 2% above the bands. The point group is that of the atoms within about 3 Å of the defect, to 0.05 Å. Modes that it makes degenerate are given as one, at their mean, since the cell's shape and its k-points can split them, and can lower the point group too. Wavenumbers are harmonic unless they're called anharmonic, and are for each element's commonest isotope. Whether a mode shows in infrared absorption or Raman scattering isn't calculated. A light atom's force constants and own wavenumbers are with every other atom held, along its three principal axes, and aren't lines of a spectrum. Its quartiles are those of the wavenumbers among which its kinetic energy along that axis is shared once all atoms move. Inside the host's bands these are rough, since they rest mostly on the perfect crystal's force constants, and are no sharp lines. A small v is a vacancy.", "notes": ["In the search this charge was stable over less than 0.15 eV of Fermi levels in HSE06, so it may not occur in equilibrium."], "structure_in_r²SCAN": {"shape": "One Mg lies on a 6-fold site of Ga, with 5 O at 1.95 to 2.09 Å. One C lies between the sites, with 2 O at 1.38 to 1.41 Å and 1 Ga at 2.01 Å. A 3-fold site of O is empty, 2.15 Å from the Mg and 1.55 Å from the C. Those two atoms are 3.65 Å apart. Of the host's other atoms, these have drawn apart: Ga–O from 1.94 to 2.89 Å.", "point_group": "C1", "atoms_Å": {"C#1": "0.000 0.000 0.000", "O#2": "1.346 0.107 -0.289", "O#3": "-0.520 1.256 0.386", "Ga#4": "-1.163 -1.095 -1.221", "Mg#5": "-1.138 -2.845 1.977"}, "largest_force_left_eV/Å": 0.008}, "electrons_in_r²SCAN": {"net_spin_μB": 1, "moments_in_the_atoms'_spheres_μB": {"C#1": 0.43, "O#2": 0.06, "O#3": 0.08}, "least_gap_within_one_spin_at_the_k_point_eV": 2.32, "energies_of_other_net_spins_above_it_unrelaxed_eV": {"3 μB": 3.91}}, "top_of_the_host's_phonon_bands_in_r²SCAN": "809 cm⁻¹, from the force constants of a perfect cell of 170 sites. Those lack the long-range field of the longest longitudinal optical waves, which may lie higher, or in a gap. Without that field a gap among the optical bands can also close, and a mode in it then isn't listed.", "local_modes": [{"r²SCAN_wavenumber_cm⁻¹": 1094, "degeneracy": 1, "lies": "35% above the host's phonon bands", "motion": "It mainly stretches O#2–C#1.", "shares_of_its_kinetic_energy": {"C#1": 0.66, "O#2": 0.27, "O#3": 0.05}, "moves_for_a_longest_of_1": {"C#1": "-0.85 -0.53 -0.09", "O#2": "0.54 0.11 -0.05", "O#3": "-0.01 0.24 0.05"}, "changes_of_bonds_with_those_moves": {"C#1–O#2": 1.39, "C#1–O#3": 0.41, "C#1–Ga#4": -0.87}, "isotopes_in_r²SCAN": [{"change": "¹³C in place of ¹²C at C#1", "wavenumber_cm⁻¹": 1066, "shift_cm⁻¹": -28.1}, {"change": "¹⁸O in place of ¹⁶O at O#2", "wavenumber_cm⁻¹": 1078, "shift_cm⁻¹": -16.1}], "by_method_cm⁻¹": {"r²SCAN": 1094, "HSE06": 1144, "PBEsol": 1094, "RPBE": 1074, "r²SCAN with harder PAW files at 950 eV": 1093}, "methods'_range_as_%_of_their_mean": 6.4}, {"r²SCAN_wavenumber_cm⁻¹": 975, "degeneracy": 1, "lies": "21% above the host's phonon bands", "motion": "It mainly stretches O#3–C#1.", "shares_of_its_kinetic_energy": {"C#1": 0.66, "O#3": 0.25, "O#2": 0.05}, "moves_for_a_longest_of_1": {"C#1": "0.52 -0.78 -0.34", "O#2": "-0.23 0.07 0.08", "O#3": "-0.14 0.50 0.10"}, "changes_of_bonds_with_those_moves": {"C#1–O#2": -0.75, "C#1–O#3": 1.5, "C#1–Ga#4": -0.35}, "isotopes_in_r²SCAN": [{"change": "¹³C in place of ¹²C at C#1", "wavenumber_cm⁻¹": 950, "shift_cm⁻¹": -25.2}, {"change": "¹⁸O in place of ¹⁶O at O#3", "wavenumber_cm⁻¹": 962, "shift_cm⁻¹": -13.4}], "by_method_cm⁻¹": {"r²SCAN": 975, "HSE06": 1043, "PBEsol": 995, "RPBE": 965, "r²SCAN with harder PAW files at 950 eV": 976}, "methods'_range_as_%_of_their_mean": 7.8}], "light_atoms_in_r²SCAN": [{"atom": "C#1", "neighbours_Å": {"O#2": 1.381, "O#3": 1.413, "Ga#4": 2.011}, "principal_axes": [{"axis": "-0.84 -0.52 -0.15", "force_constant_eV/Å²": 38.4, "own_wavenumber_cm⁻¹": 932, "quartiles_cm⁻¹": [610, 1090, 1090]}, {"axis": "-0.54 0.77 0.35", "force_constant_eV/Å²": 29.5, "own_wavenumber_cm⁻¹": 817, "quartiles_cm⁻¹": [300, 980, 980]}, {"axis": "0.06 -0.38 0.92", "force_constant_eV/Å²": 10.4, "own_wavenumber_cm⁻¹": 485, "quartiles_cm⁻¹": [420, 500, 530]}]}], "bonds_by_method_Å": {"mean from C#1 to O#2 and O#3": {"r²SCAN": 1.397, "HSE06": 1.385, "PBEsol": 1.388, "RPBE": 1.399, "r²SCAN with harder PAW files at 950 eV": 1.396}}, "host_crystal": {"primitive_cell_Å": ["0.0000 3.0398 0.0000", "-1.3888 0.0000 5.6410", "6.1283 -1.5199 0.0022"], "supercell_matrices": {"80 sites": [[-1, 1, -1], [2, 0, -1], [-3, -1, -1]]}}, "run_times": ["r²SCAN relaxation, force constants and local modes, in VASP, in the small cell (80 atoms): 5,346 s on 16 vCPUs (AMD EPYC).", "HSE06 relaxation and displacements, in VASP, in the small cell (80 atoms): 6,426 s on 32 vCPUs (AMD EPYC).", "PBEsol relaxation and displacements, in VASP, in the small cell (80 atoms): 1,832 s on 16 vCPUs (AMD EPYC).", "RPBE relaxation and displacements, in VASP, in the small cell (80 atoms): 1,377 s on 16 vCPUs (AMD EPYC).", "r²SCAN relaxation and displacements, in VASP, in the small cell, with harder PAW files at 950 eV (80 atoms): 10,319 s on 16 vCPUs (AMD EPYC).", "r²SCAN single point at another spin, in VASP, in the small cell (80 atoms): 405 s on 16 vCPUs (AMD EPYC)."]}